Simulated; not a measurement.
{"formula": "K(O2)4", "space_group": "P1", "property": "band gap", "method": {"name": "HSE06, without phonons or spin–orbit coupling", "program": "dft", "known_error": "We have no test on such magnets, and in our tests on 44 magnetic insulators of 3d metals HSE06 missed the measured gap by 0.7 eV on average."}, "notes": ["Coordinates of k are in the reciprocal axes of the conventional cell.", "The remaining notes are on the crystal's structure and ground state.", "r²SCAN can choose the wrong magnetic order, or give one to a crystal that really has none."], "values": {"band_gap_eV": 0.84, "gap_type": "direct", "valence_top_at": "zone-boundary point k = (0.5, −0.5, 0)", "conduction_bottom_at": "zone-boundary point k = (0.5, −0.5, 0)", "least_direct_gap_eV": 0.84, "sizes_of_the_largest_moments_within_atomic_spheres_μB": {"O": 0.57}}, "structure": {"cell": {"a": 5.064, "b": 5.317, "c": 6.039, "alpha": 100.49, "beta": 94.18, "gamma": 110.12}, "sites": [["K", "1a", 0, 0, 0], ["O", "1a", 0.0975, 0.1008, 0.5764], ["O", "1a", 0.165, 0.2906, 0.4769], ["O", "1a", 0.2859, 0.5415, 0.0207], ["O", "1a", 0.3822, 0.7212, 0.9092], ["O", "1a", 0.5131, 0.9237, 0.4208], ["O", "1a", 0.5743, 0.1047, 0.3162], ["O", "1a", 0.6487, 0.286, 0.8383], ["O", "1a", 0.731, 0.4754, 0.737]], "relaxed_in": "r²SCAN", "starting_structure": "a guess, made by putting other elements into another crystal's structure, and relaxing or resizing it with learned potentials"}, "ground_state": {"method": "r²SCAN", "program": "dft", "energy_above_hull_meV_per_atom": 14, "band_gap_eV": 0.28, "magnetic_order": "ferrimagnetic"}, "notes_on_the_results": {"notes": ["Both edges belong to the minority spin.", "The remaining notes are on the crystal's structure and ground state.", "The crystal's relaxation began in space group C2 with 9 atoms in the primitive cell, and didn't keep that symmetry."]}, "run_times": {"this_property": ["HSE06 single point with band energies, 2 runs (9 atoms, 48 k-points, spin-polarised): 35 s (bands at 7 k-points) and 50 s (bands at 6 k-points) on 16 vCPUs (Intel Xeon)."]}}